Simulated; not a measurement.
{"series": "A film of polar (Pca2₁) ZrO₂ (001), 8 cation planes thick, at the polar bulk's lattice, between Ru(0001) electrodes, polarised upwards, with one O moved from the film's outermost layer into the electrode", "what_changes": "the defect's depth, from the bottom", "about": "These values are gathered from the members' own records, and the series may have further members that aren't given here. A pair of members is compared in the methods that have both. The methods disagree on it if two put it in opposite orders, each by more than any stated margin, and it's otherwise too close to tell if one is within that margin. Signs are counted likewise. A percentage is null where the mean size is within the margin. Agreement between methods doesn't show that they're right.", "quantities": [{"quantity": "the energy to make the defect, in eV", "methods_and_checks": ["Each is a shorted, periodic stack at 0 K, relaxed in r²SCAN+rVV10 in VASP from one domain, with interfaces that the learned potential PET-MAD proposed. The other methods are single points on that structure. The electrodes are strained onto the film, by amounts and in cells that can differ between members. An alloy is one ordered arrangement. A stack with an electrode of pure Fe, Co or Ni has collinear spin, and any other has no spin, even if it's magnetic. A defect can trade electrons with the electrodes, and a charged one is then a sheet of charge, which can cost more than a dilute one would. Against measurements of which electrode takes more oxygen from Hf₀.₅Zr₀.₅O₂, three of four pairs are in the right order, which just misses our mark. TiN rightly comes before RuO₂, Mo and Pt, but W wrongly comes after Pt, by 0.3 eV (9%). Faces of nearly the same energy can have very different barriers, and the search can miss a lower one. Between HfO₂, Hf₀.₅Zr₀.₅O₂ and ZrO₂ on one electrode, beyond the usual shift between those films, 30% of the barriers differed by over 0.25 eV (14% of their mean), and the worst by 2.5 eV, which can reverse the change on switching. So such a difference may come from the face that was found, and not from the film or electrode."], "members": [{"member": "at the bottom face", "note": "There is one in 80 Å², and the emptied site is -1.3 Å above the bottom cation plane and the atom is -3.5 Å above the bottom cation plane. It has doubts on a distorted electrode.", "r²SCAN+rVV10": 3.8, "PBEsol": 3.78, "LDA": 3.71, "RPBE": 3.91}, {"member": "at the top face", "note": "There is one in 80 Å², and the emptied site is 18.1 Å above the bottom cation plane and the atom is 20.8 Å above the bottom cation plane. It has doubts on a distorted electrode.", "r²SCAN+rVV10": 4.19, "PBEsol": 3.99, "LDA": 3.94, "RPBE": 3.97}], "agreement": {"margin": 0.05, "all methods": {"on_each_member's_sign": {"agree": 2, "disagree": 0}, "on_each_pair's_order": {"agree": 1, "disagree": 0}}, "PBEsol against r²SCAN+rVV10": {"on_each_member's_sign": {"agree": 2, "disagree": 0}, "on_each_pair's_order": {"agree": 1, "disagree": 0}, "mean_difference": -0.11, "mean_absolute_difference_as_percent_of_the_mean_size": 2.8, "mean_absolute_difference_in_changes_between_members_as_percent_of_their_mean_size": 46.2}, "LDA against r²SCAN+rVV10": {"on_each_member's_sign": {"agree": 2, "disagree": 0}, "on_each_pair's_order": {"agree": 1, "disagree": 0}, "mean_difference": -0.17, "mean_absolute_difference_as_percent_of_the_mean_size": 4.3, "mean_absolute_difference_in_changes_between_members_as_percent_of_their_mean_size": 41.0}, "RPBE against r²SCAN+rVV10": {"on_each_member's_sign": {"agree": 2, "disagree": 0}, "on_each_pair's_order": {"agree": 1, "disagree": 0}, "mean_difference": -0.055, "mean_absolute_difference_as_percent_of_the_mean_size": 4.1, "mean_absolute_difference_in_changes_between_members_as_percent_of_their_mean_size": 84.6}}}]}